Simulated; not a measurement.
{"series": "Wet etching of Si(OH)₃–SiH₃ by OH⁻", "what_changes": "the number of explicit waters", "about": "These values are gathered from the members' own records, and the series may have further members that aren't given here. A pair of members is compared in the methods that have both. The methods disagree on it if two put it in opposite orders, each by more than any stated margin, and it's otherwise too close to tell if one is within that margin. Signs are counted likewise. A percentage is null where the mean size is within the margin. Agreement between methods doesn't show that they're right.", "quantities": [{"quantity": "the free-energy barrier at 25 °C, in kJ/mol, as the largest rise from the separate reactants, their complex or an intermediate", "methods_and_checks": ["Each cluster is a free molecule, whose name gives the bond that breaks after a dash, or as atoms 1 and 2 of its SMILES, and one step's rate isn't a film's etch rate. The functionals' values are def2-TZVPD single points by PySCF 2.15.1, in SMD water unless another continuum is named, on B3LYP-D4's structures, which a learned potential proposed, and with B3LYP-D4's vibrations. Any CCSD(T) is Psi4 1.11's DLPNO, with MP2's correction to the basis limit and ωB97M-V's solvation. The separate reactants are the cluster alone, and the etchant with its waters, each at 1 mol/L but for water, which is pure. Every method's barrier is along the path whose top is the lowest found by ωB97M-V, though it may start from a minimum beside that path, and every method's highest free energy is on that same path, which needn't be the lowest by the other methods. These calculations missed their check against measurements. ωB97M-V's barriers are 13 kJ/mol (17%) off on average for molecules in water, and order 49 of 53 clearly different pairs rightly, but its differences are about as far off as the measured ones are large. Against films' etch rates it's 27 kJ/mol (30%) off for Si, Ge and their compounds, and 44 (54%) too low for metals' oxides. It orders only 24 of 35 clear pairs of films rightly, and wrongly makes nitride faster than silica in dilute HF, and Ge slower than Si in H₂O₂.", {"for": ["no further water molecules", "1 further water molecule"], "about": "The continuum alone hydrates a small ion too weakly, so with few waters the separate reactants lie too high, by tens of kJ/mol where there are none, and the levels above them are too low. The barrier can still be much higher, with so little water to carry a proton or hydrate the group that leaves."}, "Water's own path also runs in such a bath, so a barrier above water's doesn't mean that this etchant slows the step."], "members": [{"member": "no further water molecules", "note": "Associative.", "ωB97M-V": 52.7, "PBE0-D3(BJ)": 59.1, "r²SCAN-D4": 57.9, "LC-ωPBE-D3(BJ)": 56.2, "CCSD(T)": 57.6, "ωB97M-V in C-PCM": 49.8}, {"member": "1 further water molecule", "note": "Associative.", "ωB97M-V": 45.9, "PBE0-D3(BJ)": 51.0, "r²SCAN-D4": 48.2, "LC-ωPBE-D3(BJ)": 47.0, "CCSD(T)": 51.3, "ωB97M-V in C-PCM": 41.4}, {"member": "2 further water molecules", "note": "Associative.", "ωB97M-V": 45.8, "PBE0-D3(BJ)": 52.8, "r²SCAN-D4": 48.6, "LC-ωPBE-D3(BJ)": 48.1, "CCSD(T)": 51.3, "ωB97M-V in C-PCM": 43.8}, {"member": "3 further water molecules", "note": "Associative.", "ωB97M-V": 45.4, "PBE0-D3(BJ)": 53.9, "r²SCAN-D4": 49.3, "LC-ωPBE-D3(BJ)": 49.2, "CCSD(T)": 51.3, "ωB97M-V in C-PCM": 47.2}, {"member": "4 further water molecules", "note": "Associative.", "ωB97M-V": 52.4, "PBE0-D3(BJ)": 59.1, "r²SCAN-D4": 55.6, "LC-ωPBE-D3(BJ)": 57.2, "CCSD(T)": 59.1, "ωB97M-V in C-PCM": 53.1}, {"member": "6 further water molecules", "note": "Associative.", "ωB97M-V": 55.3, "PBE0-D3(BJ)": 60.4, "r²SCAN-D4": 57.2, "LC-ωPBE-D3(BJ)": 57.8, "ωB97M-V in C-PCM": 52.8}], "agreement": {"margin": 4.0, "all methods": {"on_each_member's_sign": {"agree": 6, "disagree": 0}, "on_each_pair's_order": {"agree": 8, "disagree": 0, "too_close_to_tell": 7}}, "PBE0-D3(BJ) against ωB97M-V": {"on_each_member's_sign": {"agree": 6, "disagree": 0}, "on_each_pair's_order": {"agree": 9, "disagree": 0, "too_close_to_tell": 6}, "mean_difference": 6.47, "mean_absolute_difference_as_percent_of_the_mean_size": 13.0, "mean_absolute_difference_in_changes_between_members_as_percent_of_their_mean_size": 30.0}, "r²SCAN-D4 against ωB97M-V": {"on_each_member's_sign": {"agree": 6, "disagree": 0}, "on_each_pair's_order": {"agree": 9, "disagree": 0, "too_close_to_tell": 6}, "mean_difference": 3.22, "mean_absolute_difference_as_percent_of_the_mean_size": 6.5, "mean_absolute_difference_in_changes_between_members_as_percent_of_their_mean_size": 28.3}, "LC-ωPBE-D3(BJ) against ωB97M-V": {"on_each_member's_sign": {"agree": 6, "disagree": 0}, "on_each_pair's_order": {"agree": 9, "disagree": 0, "too_close_to_tell": 6}, "mean_difference": 3.0, "mean_absolute_difference_as_percent_of_the_mean_size": 6.1, "mean_absolute_difference_in_changes_between_members_as_percent_of_their_mean_size": 31.3}, "ωB97M-V in C-PCM against ωB97M-V": {"on_each_member's_sign": {"agree": 6, "disagree": 0}, "on_each_pair's_order": {"agree": 8, "disagree": 0, "too_close_to_tell": 7}, "mean_difference": -1.57, "mean_absolute_difference_as_percent_of_the_mean_size": 4.8, "mean_absolute_difference_in_changes_between_members_as_percent_of_their_mean_size": 55.8}, "CCSD(T) against ωB97M-V": {"on_each_member's_sign": {"agree": 5, "disagree": 0}, "on_each_pair's_order": {"agree": 6, "disagree": 0, "too_close_to_tell": 4}, "mean_difference": 5.68, "mean_absolute_difference_as_percent_of_the_mean_size": 11.7, "mean_absolute_difference_in_changes_between_members_as_percent_of_their_mean_size": 19.3}}}, {"quantity": "the path's highest free energy above the separate reactants at 25 °C, in kJ/mol", "methods_and_checks": ["Each cluster is a free molecule, whose name gives the bond that breaks after a dash, or as atoms 1 and 2 of its SMILES, and one step's rate isn't a film's etch rate. The functionals' values are def2-TZVPD single points by PySCF 2.15.1, in SMD water unless another continuum is named, on B3LYP-D4's structures, which a learned potential proposed, and with B3LYP-D4's vibrations. Any CCSD(T) is Psi4 1.11's DLPNO, with MP2's correction to the basis limit and ωB97M-V's solvation. The separate reactants are the cluster alone, and the etchant with its waters, each at 1 mol/L but for water, which is pure. Every method's barrier is along the path whose top is the lowest found by ωB97M-V, though it may start from a minimum beside that path, and every method's highest free energy is on that same path, which needn't be the lowest by the other methods. These calculations missed their check against measurements. ωB97M-V's barriers are 13 kJ/mol (17%) off on average for molecules in water, and order 49 of 53 clearly different pairs rightly, but its differences are about as far off as the measured ones are large. Against films' etch rates it's 27 kJ/mol (30%) off for Si, Ge and their compounds, and 44 (54%) too low for metals' oxides. It orders only 24 of 35 clear pairs of films rightly, and wrongly makes nitride faster than silica in dilute HF, and Ge slower than Si in H₂O₂.", {"for": ["no further water molecules", "1 further water molecule"], "about": "The continuum alone hydrates a small ion too weakly, so with few waters the separate reactants lie too high, by tens of kJ/mol where there are none, and the levels above them are too low. The barrier can still be much higher, with so little water to carry a proton or hydrate the group that leaves."}, "Water's own path also runs in such a bath, so a barrier above water's doesn't mean that this etchant slows the step."], "members": [{"member": "no further water molecules", "ωB97M-V": -2.9, "PBE0-D3(BJ)": -1.0, "r²SCAN-D4": -7.0, "LC-ωPBE-D3(BJ)": 3.2, "CCSD(T)": 0.7, "ωB97M-V in C-PCM": -26.7}, {"member": "1 further water molecule", "ωB97M-V": 15.8, "PBE0-D3(BJ)": 17.9, "r²SCAN-D4": 11.1, "LC-ωPBE-D3(BJ)": 22.3, "CCSD(T)": 19.5, "ωB97M-V in C-PCM": -1.6}, {"member": "2 further water molecules", "ωB97M-V": 20.7, "PBE0-D3(BJ)": 25.0, "r²SCAN-D4": 18.1, "LC-ωPBE-D3(BJ)": 27.0, "CCSD(T)": 24.7, "ωB97M-V in C-PCM": 11.7}, {"member": "3 further water molecules", "ωB97M-V": 31.3, "PBE0-D3(BJ)": 36.2, "r²SCAN-D4": 27.8, "LC-ωPBE-D3(BJ)": 40.4, "CCSD(T)": 37.2, "ωB97M-V in C-PCM": 26.9}, {"member": "4 further water molecules", "ωB97M-V": 36.6, "PBE0-D3(BJ)": 37.4, "r²SCAN-D4": 33.2, "LC-ωPBE-D3(BJ)": 44.3, "CCSD(T)": 44.6, "ωB97M-V in C-PCM": 28.7}, {"member": "6 further water molecules", "ωB97M-V": 39.8, "PBE0-D3(BJ)": 40.7, "r²SCAN-D4": 34.6, "LC-ωPBE-D3(BJ)": 48.2, "ωB97M-V in C-PCM": 31.4}], "agreement": {"margin": 4.0, "all methods": {"on_each_member's_sign": {"agree": 4, "disagree": 0, "too_close_to_tell": 2}, "on_each_pair's_order": {"agree": 13, "disagree": 0, "too_close_to_tell": 2}}, "PBE0-D3(BJ) against ωB97M-V": {"on_each_member's_sign": {"agree": 5, "disagree": 0, "too_close_to_tell": 1}, "on_each_pair's_order": {"agree": 13, "disagree": 0, "too_close_to_tell": 2}, "mean_difference": 2.48, "mean_absolute_difference_as_percent_of_the_mean_size": 10.1, "mean_absolute_difference_in_changes_between_members_as_percent_of_their_mean_size": 10.8}, "r²SCAN-D4 against ωB97M-V": {"on_each_member's_sign": {"agree": 5, "disagree": 0, "too_close_to_tell": 1}, "on_each_pair's_order": {"agree": 14, "disagree": 0, "too_close_to_tell": 1}, "mean_difference": -3.92, "mean_absolute_difference_as_percent_of_the_mean_size": 16.0, "mean_absolute_difference_in_changes_between_members_as_percent_of_their_mean_size": 6.1}, "LC-ωPBE-D3(BJ) against ωB97M-V": {"on_each_member's_sign": {"agree": 5, "disagree": 0, "too_close_to_tell": 1}, "on_each_pair's_order": {"agree": 13, "disagree": 0, "too_close_to_tell": 2}, "mean_difference": 7.35, "mean_absolute_difference_as_percent_of_the_mean_size": 30.0, "mean_absolute_difference_in_changes_between_members_as_percent_of_their_mean_size": 7.9}, "ωB97M-V in C-PCM against ωB97M-V": {"on_each_member's_sign": {"agree": 4, "disagree": 0, "too_close_to_tell": 2}, "on_each_pair's_order": {"agree": 13, "disagree": 0, "too_close_to_tell": 2}, "mean_difference": -11.8, "mean_absolute_difference_as_percent_of_the_mean_size": 48.2, "mean_absolute_difference_in_changes_between_members_as_percent_of_their_mean_size": 44.0}, "CCSD(T) against ωB97M-V": {"on_each_member's_sign": {"agree": 4, "disagree": 0, "too_close_to_tell": 1}, "on_each_pair's_order": {"agree": 10, "disagree": 0}, "mean_difference": 5.04, "mean_absolute_difference_as_percent_of_the_mean_size": 23.5, "mean_absolute_difference_in_changes_between_members_as_percent_of_their_mean_size": 11.6}}}]}